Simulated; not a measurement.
{"formula": "NaS3", "space_group": "P2_1/c", "property": "band gap", "method": {"name": "HSE06, without phonons or spin–orbit coupling, but for the values that name the coupling", "program": "dft", "known_error": "In our tests on 150 semiconductors to which it gave 1 to 4 eV, HSE06 missed the measured gap by 0.3 eV on average, and was up to about 1 eV too narrow in ionic ones."}, "values": {"band_gap_eV": 1.38, "gap_type": "direct", "valence_top_at": "Γ", "conduction_bottom_at": "Γ", "least_direct_gap_eV": 1.38, "band_gap_with_spin_orbit_eV": 1.38}, "structure": {"cell": {"a": 5.733, "b": 12.084, "c": 5.725, "beta": 100.47}, "sites": [["Na", "4e", 0.0075, 0.1254, 0.2565], ["S", "4e", 0.0472, 0.126, 0.7624], ["S", "4e", 0.408, 0.1238, 0.8626], ["S", "4e", 0.5, 0.1013, 0.2076]], "relaxed_in": "r²SCAN", "starting_structure": "a guess, made by putting other elements into another crystal's structure, and relaxing or resizing it with learned potentials"}, "ground_state": {"method": "r²SCAN", "program": "dft", "energy_above_hull_meV_per_atom": 2, "band_gap_eV": 0.96, "magnetic_order": "none"}, "notes_on_the_results": {"notes": ["Spin–orbit coupling doesn't change the gap in r²SCAN on this structure, and so is taken not to change HSE06's.", "The remaining notes are on the crystal's structure and ground state.", "The crystal's relaxation began in space group Pc with 16 atoms in the primitive cell, and ended within 0.03 Å of the higher symmetry of space group P2_1/c."]}, "run_times": {"this_property": ["HSE06 single point with band energies (16 atoms, 48 k-points, bands at 3 k-points): 36 s on 32 vCPUs (Intel Xeon).", "r²SCAN+SOC single point with band energies (16 atoms, 48 k-points, with a search for the band edges over many further k-points): 18 s on 16 vCPUs (AMD EPYC).", "Together these used 24 vCPU-minutes.", "Of these, the runs added for a study of the band edges with spin–orbit coupling (methods run: r²SCAN+SOC) used 4.8 vCPU-minutes.", "A calculation may also rest on runs that weren't added for it."]}}